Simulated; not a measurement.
{"formula": "La3Rh8Pd", "space_group": "R-3m", "property": "orbital make-up of the electronic states", "method": {"name": "r²SCAN, with Löwdin's projections of the states", "program": "our DFT code", "known_error": "In our tests on 61 crystals, our DFT code and VASP agreed within 0.05 eV on a centre and 1 point on a share nine times in ten, but another choice of orbitals often changes a share by 10 to 60% of itself, and typically moves a centre by 0.1 eV, or by 0.3 for an early metal's d and 0.7 for a metal's p."}, "notes": ["Our DFT code projects the states on free atoms' orbitals, made orthogonal by Löwdin's method, and our own script averages over energy, so counts and shares are approximate.", "A shell's centre is the mean energy of the middle 80% of its filled states, over all its element's atoms, and its marks are the means around their 10% and 90% points. Its count includes its share of the bonds, so a formally empty shell has one too.", "Energies are from the Fermi level, and states are counted down to −12 eV, or −17 for La 5d. A shell may have gaps between its marks, so its centre is a mean and needn't be a level. Weight in a distant band can pull a mark far out, and the centre too.", "Densities of states are of both spins, and are converged to about 5%, except beside narrow peaks and in dips. Those at the Fermi level are averaged over about 0.1 eV, so beside a steep edge they take in its tail.", "The rest of the states lies in shells that aren't named, such as most elements' outer s, or in no orbital, as between the atoms. Most metals' empty p shells aren't projected on, so their neighbours' counts and shares take in part of that weight.", "The d shell of La is wide enough to take in part of the neighbours' states, so its weight in the filled states and at the Fermi level can be too high.", "The f shell of La is empty in the free atom, so its count is mixed in from other states, and its weight in the filled states and at the Fermi level depends much on the projection."], "structure": {"cell": {"a": 5.33, "c": 26.64}, "sites": [["La", "3a", 0, 0, 0], ["La", "6c", 0, 0, 0.1369], ["Rh", "6c", 0, 0, 0.3324], ["Rh", "18h", 0.1664, 0.8336, 0.253], ["Pd", "3b", 0, 0, 0.5]], "relaxed_in": "r²SCAN", "starting_structure": "a guess, made by putting other elements into another crystal's structure, and relaxing or resizing it with learned potentials"}, "values": {"filled_shells": {"La 5d": {"electrons_per_atom": 2.1, "centre_eV": -2.49, "lower_mark_eV": -4.4, "upper_mark_eV": -0.6}, "La 4f": {"electrons_per_atom": 0.2, "centre_eV": -1.75, "lower_mark_eV": -3.8, "upper_mark_eV": -0.4}, "Rh 4d": {"electrons_per_atom": 8.2, "centre_eV": -2.39, "lower_mark_eV": -4.4, "upper_mark_eV": -0.6}, "Pd 4d": {"electrons_per_atom": 9.2, "centre_eV": -3.11, "lower_mark_eV": -4.3, "upper_mark_eV": -1.3}}, "states_at_the_fermi_level_per_eV_per_atom": 0.86, "mean_states_per_eV_per_atom_in_ranges_from_the_fermi_level": {"−1.5 to 0 eV": 1.52, "−0.3 to 0 eV": 1.09, "0 to 0.3 eV": 0.65, "0 to 1.5 eV": 0.63}, "shares_at_the_fermi_level_percent": {"Rh 4d": 76, "La 5d": 10, "Pd 4d": 4, "La 4f": 2, "the rest": 10}, "states_at_the_fermi_level_per_eV_per_atom_of_its_element": {"La 5d": 0.33, "La 4f": 0.052, "Rh 4d": 0.97, "Pd 4d": 0.37}}, "ground_state": {"method": "r²SCAN", "program": "our DFT code", "energy_above_hull_meV_per_atom": 9, "magnetic_order": "none"}, "notes_on_the_results": {"notes": ["Within 1.5 eV of the Fermi level the density of states, per eV and atom and averaged over about 0.1 eV, is highest (1.93) at −0.95 eV. Within 1.5 eV of the Fermi level it is lowest (0.44) at +0.60 eV."]}, "run_times": {"this_property": ["Our DFT code, r²SCAN single point with density of states (12 atoms, 8×8×8 k-mesh, 15×15×15 k-mesh for the density of states): 50 s on 16 vCPUs (AMD EPYC)."]}}